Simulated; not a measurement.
{"material": "Pm-3m HoRh(110) on Fm-3m KCl(100)", "family": "metals on semiconductors and insulators", "design": {"substrate": "KCl", "film": "HoRh", "fit": 1}, "method": "One abrupt interface between two stoichiometric slabs in vacuum, at 0 K, with the film strained to the substrate. Indices are on the axes of each space group's standard setting. Each crystal was relaxed beforehand in r²SCAN+rVV10 in VASP. The learned potential PET-MAD ranked its faces and endings, and with D3 chose the arrangement, and but for magnetic metals and some other magnets set the film's thinning and inner displacements and each slab's far face, which DFT holds as they are. r²SCAN+rVV10 in our DFT code (PAW, 480 eV, dipole correction) relaxed up to 6 Å on each side of the interface, and the same atoms of each slab alone, for up to three pairs of endings. The values are those of the pair with the highest work of separation less the cost of its two cuts, which is the potential's less what the bare slabs gain in DFT. Band edges are those of the unstrained bulk crystals in HSE06, plus any spin–orbit shift from r²SCAN in VASP, lined up by the atoms' potentials in each slab's middle, and followed to the interface along any field there.", "check_against_measurements": {"summary": "The barriers were compared with published measurements on 249 pairs, whatever face was measured and with a pair's two barriers related by its measured gap, and were 0.45 eV off for electrons and 0.53 for holes (root mean square), with the largest misses on wide gaps. Their differences between two substrates under one metal beat predicting none, though for electrons only narrowly without the gaps of over 5 eV, but those between two metals on one substrate didn't: they were 0.44 eV off against 0.38, though 70% of those measured at 0.2 eV or more had the right sign. The works were compared with those of 62 pairs, mostly from liquid drops on ceramics or glass and then raised by 28% (the median by which the solid metals' calculated surface energies exceed their liquids' measured surface tensions), and were 0.76 J/m² too high on average, most of all on nitrides, SiC and diamond, and their differences were worse than predicting none (1.04 against 0.54 J/m²). The dipole is unchecked. Where two metals' barriers were calculated to differ by 0.65 eV or more, the measured difference was typically a third of that, so a ranking of metals is the calculation's, and may not hold in real contacts. The 25 electron barriers that were calculated at 0.6 eV or less, with 1.5 eV or more for holes, were 0.5 eV too low on average. About a fifth of the library was added after this comparison: most of its magnets, ordered alloys and semimetals, every crystal of over 24 atoms, and those with Pr, Nd or a noble gas. Eleven electron barriers with those metals, seven of them Cr's, were then 0.77 eV off, or 0.43 without Cr on BN, which was 2.2 eV too low. Three more were stopped unfinished.", "properties": {"electron barrier": {"bar": "missed, with an error in a change of substrate of 0.63 eV, against a bar of 0.40 and 1.31 for predicting no change", "least_change_taken_as_resolved": "0.65 eV"}, "hole barrier": {"bar": "missed, with an error in a change of substrate of 0.80 eV, against a bar of 0.40 and 1.71 for predicting no change", "least_change_taken_as_resolved": "0.8 eV"}}, "failed": {"a barrier's change between two metals on one substrate": "an error of 0.44 eV, against a bar of 0.40 and 0.38 for predicting no change", "work of separation": "an error in a change of 1.04 J/m², against a bar of 0.45 and 0.54 for predicting no change"}}, "known_limit": "Against measurements of liquid metals on crystals with a gap, this method's works of separation did worse than predicting no change. They are those of ideal, clean faces, and can be many times the measured ones, above all on diamond, SiC and nitrides. Where our DFT code holds a lanthanide's 4f shell in the core, it uses pslibrary's PAW files with an added f projector. That projector was set by agreement with VASP, so a repeat in VASP isn't wholly independent. Our DFT code often warns that a k-mesh, which is shifted off Γ, lacks the crystal's symmetry. For 107 bulk crystals with that warning, the HSE06 gaps were within 0.1 eV of VASP's. Its effect on the slabs is untested.", "warnings": ["The 4f electrons of Ho are held in the core, as for a trivalent atom, by pslibrary's PAW files with an added f projector that was set by agreement with VASP.", "Nothing tests how far the two crystals would react in time, or whether this interface could be grown. Other faces, endings or oxygen contents can give very different values."], "caution": "Some of these results are doubtful; see the notes after them.", "substrate": {"formula": "KCl", "space_group": "Fm-3m", "lattice_lengths_A": [6.24, 6.24, 6.24], "face": "(100)", "cells_in_the_ending": 1, "outer_planes_before_relaxing": "KCl, KCl at 3.1 Å", "on_the_relaxed_bare_face": "each element's outermost atom lies at a depth of 0.0 Å for Cl and 0.0 Å for K", "hse06_gap_eV": 6.59, "r2scan_rvv10_gap_without_spin_orbit_coupling_eV": 5.81, "spin_orbit_coupling_included": false, "bare_ionisation_energy_eV": 7.09, "bare_electron_affinity_eV": 0.5}, "film": {"formula": "HoRh", "space_group": "Pm-3m", "lattice_lengths_A": [3.374, 3.374, 3.374], "face": "(110)", "cells_in_the_ending": 1, "outer_planes_before_relaxing": "HoRh, HoRh at 2.4 Å", "on_the_relaxed_bare_face": "each element's outermost atom lies at a depth of 0.0 Å for Ho and 0.2 Å for Rh", "note": "The lattice lengths are the unstrained crystal's, and the bare levels the strained film's.", "bare_work_function_eV": 3.82}, "fit": "6 cells of HoRh(110) on 5 of KCl(100), with [001] along [01-3], in 97.4 Å² and 120 atoms; the film is strained by +3.4% and −2.5% in the plane and −0.2% along its normal", "values": {"electron_barrier_eV": 1.03, "hole_barrier_eV": 5.57, "work_of_separation_J_per_m2": 0.47, "shortest_distance_across_A": 2.59, "interface_dipole_eV": 2.3}, "standard_errors": {}, "definitions": {"electron_barrier_eV": "The substrate's conduction edge less the Fermi level.", "hole_barrier_eV": "The Fermi level less the substrate's valence edge.", "work_of_separation_J_per_m2": "The energy to part the interface into two relaxed slabs, with the film still strained.", "shortest_distance_across_A": "The shortest distance between an atom of the substrate and one of the film.", "interface_dipole_eV": "How far joining raises the film's levels against the substrate's, from where a common vacuum level puts them."}, "search": ["the learned potential PET-MAD, with D3's dispersion, relaxed 32 placings, and has a work of separation of 0.52 J/m² for this one", "KCl ends, before relaxing and in one cell of its face, in KCl, KCl at 3.1 Å", "HoRh ends, before relaxing and in one cell of its face, in HoRh, HoRh at 2.4 Å", "the potential has no spin, and was given Y in place of Ho"], "other_endings": [], "bonding": "shortest distance across 2.59 Å (Rh–Cl, the film's atom first); contacts within 1.17 times their covalent radii and 0.7 Å of both atoms' shortest: Rh–Cl 1.0 per nm² at 2.59 Å, Ho–Cl 6.2 per nm² at 2.86–3.16 Å, Rh–K 7.2 per nm² at 3.23–3.98 Å, Ho–K 2.1 per nm² at 3.40–3.53 Å", "structure": {"cell_A": [[4.413, 8.825, 0.0], [-8.825, 4.413, 0.0], [0.0, 0.0, 43.2]], "symbols": "K Cl K Cl K Cl K Cl K Cl K Cl K Cl K Cl K Cl K Cl K Cl K Cl K Cl K Cl K Cl K Cl K Cl K Cl K Cl K Cl K Cl K Cl K Cl K Cl K Cl K Cl K Cl K Cl K Cl K Cl Ho Rh Ho Rh Ho Rh Ho Rh Ho Rh Ho Rh Ho Rh Ho Rh Ho Rh Ho Rh Ho Rh Ho Rh Ho Rh Ho Rh Ho Rh Ho Rh Ho Rh Ho Rh Ho Rh Ho Rh Ho Rh Ho Rh Ho Rh Ho Rh Ho Rh Ho Rh Ho Rh Ho Rh Ho Rh Ho Rh", "substrate_atoms": 60, "positions_from_the_learned_potential_A": [[-2.21, 6.62, 7.47], [-4.42, 4.41, 7.45], [-4.41, 4.42, 10.56], [-2.2, 6.62, 10.56], [-2.21, 6.62, 13.69], [-4.41, 4.41, 13.69], [-4.41, 4.41, 16.81], [-2.21, 6.62, 16.81], [-2.29, 6.68, 19.86], [-4.39, 4.34, 20.01], [-3.93, 3.86, 23.02], [-2.71, 6.87, 22.98], [-2.21, 11.03, 7.47], [-4.42, 8.83, 7.45], [-4.41, 8.83, 10.56], [-2.2, 11.03, 10.56], [-2.21, 11.03, 13.69], [-4.41, 8.83, 13.69], [-4.41, 8.83, 16.81], [-2.21, 11.03, 16.81], [-2.23, 10.97, 19.87], [-4.53, 8.85, 19.94], [-4.98, 8.92, 22.99], [-2.36, 10.71, 23.08], [-6.62, 6.62, 7.47], [-0.0, 0.0, 7.45], [-8.82, 4.42, 10.56], [-6.62, 6.62, 10.56], [-6.62, 6.62, 13.69], [-0.0, 0.0, 13.69], [0.0, 0.0, 16.81], [-6.62, 6.62, 16.81], [-6.6, 6.58, 19.83], [-8.74, 4.4, 19.97], [-8.43, 4.28, 23.07], [-5.89, 5.96, 23.99], [2.21, 6.62, 7.47], [-0.0, 4.41, 7.45], [0.01, 4.42, 10.56], [2.21, 6.62, 10.56], [2.21, 6.62, 13.69], [0.0, 4.41, 13.69], [-0.0, 4.41, 16.81], [2.21, 6.62, 16.81], [2.2, 6.71, 19.85], [0.02, 4.47, 20.03], [-0.37, 4.98, 23.02], [2.13, 6.98, 23.05], [-2.21, 2.21, 7.47], [-0.0, 8.83, 7.45], [0.01, 8.83, 10.56], [-2.2, 2.21, 10.56], [-2.21, 2.21, 13.69], [0.0, 8.83, 13.69], [-0.0, 8.83, 16.81], [-2.21, 2.21, 16.81], [-2.12, 2.16, 19.86], [-0.01, 8.85, 19.99], [-0.15, 8.82, 23.11], [-1.5, 2.11, 23.0], [-3.93, 7.02, 35.75], [-2.45, 4.44, 35.54], [-1.72, 5.91, 33.31], [-4.66, 5.54, 33.39], [-3.93, 7.01, 30.9], [-2.46, 4.44, 30.9], [-1.74, 5.94, 28.53], [-4.66, 5.55, 28.42], [-3.75, 6.94, 25.86], [-2.49, 4.47, 26.29], [0.48, 4.81, 35.75], [-6.87, 6.65, 35.54], [-6.13, 8.12, 33.31], [-0.25, 3.34, 33.39], [0.49, 4.81, 30.9], [-6.87, 6.65, 30.9], [-6.07, 8.07, 28.49], [-0.25, 3.32, 28.46], [0.49, 4.82, 26.29], [-7.08, 6.75, 26.2], [-5.4, 4.07, 35.75], [0.49, 10.32, 35.54], [-3.19, 2.97, 33.31], [-1.72, 11.43, 33.39], [-5.4, 4.07, 30.9], [0.49, 10.32, 30.9], [-3.19, 2.96, 28.51], [-1.75, 11.43, 28.46], [-5.47, 4.13, 26.18], [0.45, 10.33, 26.26], [-0.99, 1.87, 35.75], [-3.93, 12.53, 35.54], [-7.6, 5.18, 33.31], [2.69, 9.22, 33.39], [-0.98, 1.87, 30.9], [-3.93, 12.53, 30.9], [-7.67, 5.21, 28.51], [2.67, 9.22, 28.43], [-1.16, 1.96, 25.88], [-4.01, 12.6, 26.33], [-2.46, 9.96, 35.75], [-0.98, 7.38, 35.54], [-0.25, 8.85, 33.31], [-3.19, 8.48, 33.39], [-2.46, 9.96, 30.9], [-0.98, 7.38, 30.9], [-0.25, 8.86, 28.47], [-3.17, 8.48, 28.4], [-2.5, 10.04, 25.93], [-0.95, 7.43, 26.26], [1.95, 7.75, 35.75], [-5.4, 9.59, 35.54], [-4.66, 11.06, 33.31], [1.22, 6.28, 33.39], [1.96, 7.75, 30.9], [-5.4, 9.59, 30.9], [-4.66, 11.04, 28.5], [1.25, 6.29, 28.48], [2.06, 7.65, 25.94], [-5.35, 9.5, 26.28]], "relaxed_positions_A": [[-2.21, 6.62, 7.47], [-4.42, 4.41, 7.45], [-4.41, 4.42, 10.56], [-2.2, 6.62, 10.56], [-2.21, 6.62, 13.69], [-4.41, 4.41, 13.69], [-4.41, 4.41, 16.81], [-2.21, 6.62, 16.81], [-2.29, 6.68, 19.89], [-4.4, 4.33, 19.96], [-3.96, 3.88, 23.03], [-2.75, 6.84, 22.88], [-2.21, 11.03, 7.47], [-4.42, 8.83, 7.45], [-4.41, 8.83, 10.56], [-2.2, 11.03, 10.56], [-2.21, 11.03, 13.69], [-4.41, 8.83, 13.69], [-4.41, 8.83, 16.81], [-2.21, 11.03, 16.81], [-2.23, 10.96, 19.93], [-4.54, 8.85, 19.89], [-4.94, 8.96, 23.02], [-2.3, 10.76, 23.06], [-6.62, 6.62, 7.47], [-0.0, 0.0, 7.45], [-8.82, 4.42, 10.56], [-6.62, 6.62, 10.56], [-6.62, 6.62, 13.69], [0.0, 0.0, 13.69], [0.0, 0.0, 16.81], [-6.62, 6.62, 16.81], [-6.6, 6.59, 19.92], [-8.73, 4.4, 19.92], [-8.45, 4.28, 23.12], [-5.91, 6.0, 24.1], [2.21, 6.62, 7.47], [-0.0, 4.41, 7.45], [0.01, 4.42, 10.56], [2.21, 6.62, 10.56], [2.21, 6.62, 13.69], [0.0, 4.41, 13.69], [0.0, 4.41, 16.81], [2.21, 6.62, 16.81], [2.2, 6.72, 19.91], [0.02, 4.46, 19.98], [-0.38, 5.0, 23.02], [2.12, 6.98, 23.01], [-2.21, 2.21, 7.47], [-0.0, 8.83, 7.45], [0.01, 8.83, 10.56], [-2.2, 2.21, 10.56], [-2.21, 2.21, 13.69], [0.0, 8.83, 13.69], [0.0, 8.83, 16.81], [-2.21, 2.21, 16.81], [-2.12, 2.15, 19.93], [-0.01, 8.85, 19.93], [-0.17, 8.8, 23.14], [-1.51, 2.14, 22.99], [-3.91, 7.0, 35.67], [-2.44, 4.42, 35.46], [-1.71, 5.89, 33.22], [-4.65, 5.52, 33.3], [-3.91, 7.0, 30.82], [-2.44, 4.42, 30.82], [-1.74, 5.93, 28.49], [-4.65, 5.54, 28.4], [-3.71, 6.94, 25.89], [-2.49, 4.46, 26.28], [0.5, 4.79, 35.67], [-6.85, 6.63, 35.46], [-6.12, 8.1, 33.22], [-0.23, 3.32, 33.3], [0.5, 4.79, 30.82], [-6.85, 6.63, 30.82], [-6.05, 8.05, 28.44], [-0.26, 3.29, 28.44], [0.49, 4.81, 26.3], [-7.19, 6.76, 26.21], [-5.39, 4.06, 35.67], [0.5, 10.31, 35.46], [-3.18, 2.95, 33.22], [-1.71, 11.41, 33.3], [-5.38, 4.05, 30.82], [0.5, 10.31, 30.82], [-3.19, 2.95, 28.47], [-1.74, 11.41, 28.43], [-5.47, 4.12, 26.21], [0.42, 10.35, 26.24], [-0.97, 1.85, 35.67], [-3.91, 12.51, 35.46], [-7.59, 5.16, 33.22], [2.71, 9.2, 33.3], [-0.97, 1.85, 30.82], [-3.91, 12.51, 30.82], [-7.68, 5.19, 28.47], [2.67, 9.2, 28.4], [-1.18, 1.95, 25.91], [-4.02, 12.59, 26.31], [-2.44, 9.94, 35.67], [-0.97, 7.36, 35.46], [-0.23, 8.84, 33.22], [-3.18, 8.47, 33.3], [-2.44, 9.94, 30.82], [-0.97, 7.36, 30.82], [-0.23, 8.84, 28.43], [-3.16, 8.47, 28.38], [-2.48, 10.02, 25.98], [-0.95, 7.4, 26.25], [1.97, 7.73, 35.67], [-5.38, 9.57, 35.46], [-4.65, 11.04, 33.22], [1.24, 6.26, 33.3], [1.97, 7.73, 30.82], [-5.38, 9.57, 30.82], [-4.65, 11.03, 28.46], [1.26, 6.29, 28.45], [2.04, 7.66, 25.98], [-5.33, 9.52, 26.28]], "largest_force_eV_per_A": 0.026}, "notes_on_the_results": {"warnings": ["The joined cell has rearranged, moving an atom of Cl in KCl by 1.4 Å, and another search could end elsewhere."]}, "run_times": ["structure search with the learned potential PET-MAD and D3 (120 atoms): 131 s on 16 vCPUs (AMD EPYC).", "r²SCAN+rVV10 potentials and edges of a bulk crystal in our DFT code (2 atoms): 8 s on 16 vCPUs (AMD EPYC).", "HSE06 band edges of a bulk crystal in our DFT code (2 atoms): 7 s on 16 vCPUs (AMD EPYC).", "r²SCAN+rVV10 relaxation of a slab in our DFT code, 3 runs (60 to 120 atoms): 22 to 327 s each on 16 vCPUs (AMD EPYC).", "r²SCAN+rVV10 single point of a slab in our DFT code, 3 runs (60 to 120 atoms): 44 to 583 s each on 16 vCPUs (AMD EPYC)."]}